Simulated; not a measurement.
{"formula": "Sr3InAlO6", "space_group": "R-3c", "property": "effective masses", "method": {"name": "r²SCAN without spin–orbit coupling or phonons, as the bare bands' conductivity masses, averaged over each edge's carriers at 300 K", "program": "The DFT code and BoltzTraP2 26.3.1", "known_error": "We have no test on bands as narrow as its holes', whose masses depend strongly on the functional, and whose real carriers often hop as small polarons, while in our tests the electrons' masses of 12 semiconductors were 8% off HSE06's."}, "notes": ["A carrier's mass is the harmonic mean over directions.", "The distance to the next band is the least at one k-point, among the states within 0.1 eV of the edge.", "Coordinates of k are in the reciprocal axes of the conventional cell.", "The remaining notes are on the crystal's structure and ground state.", "The gap in r²SCAN is typically 20 to 30% too narrow, by our tests."], "values": {"electron_mass_mₑ": 0.41, "electron_masses_by_direction_mₑ": {"in the ab plane": 0.48, "along c": 0.32}, "electron_density_of_states_mass_mₑ": 0.41, "effective_density_of_conduction_states_at_300_K_per_cm3": 6.6e+18, "conduction_bottom_at": "Γ", "distance_to_the_next_conduction_band_eV": 1.48, "hole_mass_mₑ": 5.0, "hole_masses_by_direction_mₑ": {"in the ab plane": 5.8, "along c": 4.0}, "hole_density_of_states_mass_mₑ": 15, "effective_density_of_valence_states_at_300_K_per_cm3": 1.4e+21, "valence_top_at": "zone-boundary point k = (0.5, 0.5, 0)", "distance_to_the_next_valence_band_eV": 0.0}, "structure": {"cell": {"a": 9.662, "c": 11.027}, "sites": [["Sr", "18e", 0.364, 0, 0.25], ["In", "6a", 0, 0, 0.25], ["Al", "6b", 0, 0, 0], ["O", "36f", 0.0201, 0.1694, 0.3922]], "relaxed_in": "r²SCAN", "starting_structure": "a guess, made by putting other elements into another crystal's structure, and relaxing or resizing it with learned potentials"}, "ground_state": {"method": "r²SCAN", "program": "dft", "energy_above_hull_meV_per_atom": 9, "magnetic_order": "none"}, "run_times": {"this_property": ["r²SCAN single point with band energies, 2 runs (22 atoms, 32 k-points): 9 s (bands at 1 k-point) and 17 s (bands at 28 k-points) on 4 vCPUs (AMD EPYC).", "r²SCAN single point with band energies, 5 runs (22 atoms, 32 k-points): from 14 s (bands at 111 k-points) to 31 s (bands at 320 k-points) on 16 vCPUs (AMD EPYC), summing to 1.7 min.", "BoltzTraP2, band interpolation and Boltzmann transport (22 atoms, 9 bands, 536 irreducible k-points): 16 s on 4 vCPUs (AMD EPYC).", "Together these used 30 vCPU-minutes."]}}